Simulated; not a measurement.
{"series": "The ideal strength of diamond-cubic crystals in shear on (1 1 0) along [1 -1 0]", "what_changes": "the crystal", "about": "These values are gathered from the members' own records, and the series may have further members that aren't given here. A pair of members is compared in the methods that have both. The methods disagree on it if two put it in opposite orders, each by more than any stated margin, and it's otherwise too close to tell if one is within that margin. Signs are counted likewise. A percentage is null where the mean size is within the margin. Agreement between methods doesn't show that they're right.", "quantities": [{"quantity": "the peak stress, in GPa", "methods_and_checks": ["The ideal strength is the first peak of the true stress against the engineering strain, along a path that keeps the cell's periodicity and the symmetry that the load leaves. It is an upper bound for a crystal with no defects, and real ones usually fail far below it. Each functional followed its own path in VASP 6.6.1 (a patched build), but any value of HSE06's is an estimate from a single point. On the cases calculated so far, the main method missed its check against published measurements, most of them taken from abstracts or at second hand: a crystal's lowest limit in shear differed from the stress at an indenter's first pop-in by 38% (1.9 GPa) at the median of 22 crystals, and was the higher in 12, and the order was right in 83% of the pairs whose measurements differ by over 30%."], "members": [{"member": "diamond-cubic C", "note": "The peak is far out, so a distortion that the path forbids may well set in much earlier.", "r2SCAN": 139.4, "PBEsol": 131.3, "RPBE": 126.7, "HSE06": 149.2}, {"member": "diamond-cubic Si", "note": "HSE06's estimate is rough, since on its coarser k-mesh the same estimate of r²SCAN's own stress is 8% off.", "r2SCAN": 10.5, "PBEsol": 7.45, "RPBE": 8.79, "HSE06": 10.3}, {"member": "diamond-cubic Ge", "r2SCAN": 7.27, "PBEsol": 5.43, "RPBE": 5.62, "HSE06": 7.19}], "agreement": {"margin": 0.2, "all methods": {"on_each_member's_sign": {"agree": 3, "disagree": 0}, "on_each_pair's_order": {"agree": 3, "disagree": 0}}, "PBEsol against r2SCAN": {"on_each_member's_sign": {"agree": 3, "disagree": 0}, "on_each_pair's_order": {"agree": 3, "disagree": 0}, "mean_difference": -4.33, "mean_absolute_difference_as_percent_of_the_mean_size": 8.3, "mean_absolute_difference_in_changes_between_members_as_percent_of_their_mean_size": 4.7}, "RPBE against r2SCAN": {"on_each_member's_sign": {"agree": 3, "disagree": 0}, "on_each_pair's_order": {"agree": 3, "disagree": 0}, "mean_difference": -5.35, "mean_absolute_difference_as_percent_of_the_mean_size": 10.2, "mean_absolute_difference_in_changes_between_members_as_percent_of_their_mean_size": 8.4}, "HSE06 against r2SCAN": {"on_each_member's_sign": {"agree": 3, "disagree": 0}, "on_each_pair's_order": {"agree": 3, "disagree": 0}, "mean_difference": 3.17, "mean_absolute_difference_as_percent_of_the_mean_size": 6.4, "mean_absolute_difference_in_changes_between_members_as_percent_of_their_mean_size": 7.6}}}, {"quantity": "the strain at the peak, in per cent", "methods_and_checks": ["The ideal strength is the first peak of the true stress against the engineering strain, along a path that keeps the cell's periodicity and the symmetry that the load leaves. It is an upper bound for a crystal with no defects, and real ones usually fail far below it. Each functional followed its own path in VASP 6.6.1 (a patched build), but any value of HSE06's is an estimate from a single point. On the cases calculated so far, the main method missed its check against published measurements, most of them taken from abstracts or at second hand: a crystal's lowest limit in shear differed from the stress at an indenter's first pop-in by 38% (1.9 GPa) at the median of 22 crystals, and was the higher in 12, and the order was right in 83% of the pairs whose measurements differ by over 30%."], "members": [{"member": "diamond-cubic C", "note": "The peak is far out, so a distortion that the path forbids may well set in much earlier.", "r2SCAN": 40.2, "PBEsol": 42.0, "RPBE": 42.0}, {"member": "diamond-cubic Si", "note": "HSE06's estimate is rough, since on its coarser k-mesh the same estimate of r²SCAN's own stress is 8% off.", "r2SCAN": 35.0, "PBEsol": 31.5, "RPBE": 31.5}, {"member": "diamond-cubic Ge", "r2SCAN": 31.5, "PBEsol": 28.0, "RPBE": 28.0}], "agreement": {"margin": 2.0, "all methods": {"on_each_member's_sign": {"agree": 3, "disagree": 0}, "on_each_pair's_order": {"agree": 3, "disagree": 0}}, "PBEsol against r2SCAN": {"on_each_member's_sign": {"agree": 3, "disagree": 0}, "on_each_pair's_order": {"agree": 3, "disagree": 0}, "mean_difference": -1.73, "mean_absolute_difference_as_percent_of_the_mean_size": 8.2, "mean_absolute_difference_in_changes_between_members_as_percent_of_their_mean_size": 60.9}, "RPBE against r2SCAN": {"on_each_member's_sign": {"agree": 3, "disagree": 0}, "on_each_pair's_order": {"agree": 3, "disagree": 0}, "mean_difference": -1.73, "mean_absolute_difference_as_percent_of_the_mean_size": 8.2, "mean_absolute_difference_in_changes_between_members_as_percent_of_their_mean_size": 60.9}}}]}